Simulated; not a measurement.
{"material": "P6/mmm La₁₀Si₈O₃(10-10) on R-3m LiCoO₂(0001)", "family": "metals on semiconductors and insulators", "design": {"substrate": "LiCoO2", "film": "La10Si8O3", "fit": 1}, "method": "One abrupt interface between two stoichiometric slabs in vacuum, at 0 K, with the film strained to the substrate. Indices are on the axes of each space group's standard setting. Each crystal was relaxed beforehand in r²SCAN+rVV10 in VASP. The learned potential PET-MAD ranked its faces and endings, and with D3 chose the arrangement, and but for magnetic metals and some other magnets set the film's thinning and inner displacements and each slab's far face, which DFT holds as they are. r²SCAN+rVV10 in our DFT code (PAW, 480 eV, dipole correction) relaxed up to 6 Å on each side of the interface, and the same atoms of each slab alone, for up to three pairs of endings. The values are those of the pair with the highest work of separation less the cost of its two cuts, which is the potential's less what the bare slabs gain in DFT. Band edges are those of the unstrained bulk crystals in HSE06, plus any spin–orbit shift from r²SCAN in VASP, lined up by the atoms' potentials in each slab's middle, and followed to the interface along any field there.", "check_against_measurements": {"summary": "The barriers were compared with published measurements on 249 pairs, whatever face was measured and with a pair's two barriers related by its measured gap, and were 0.45 eV off for electrons and 0.53 for holes (root mean square), with the largest misses on wide gaps. Their differences between two substrates under one metal beat predicting none, though for electrons only narrowly without the gaps of over 5 eV, but those between two metals on one substrate didn't: they were 0.44 eV off against 0.38, though 70% of those measured at 0.2 eV or more had the right sign. The works were compared with those of 62 pairs, mostly from liquid drops on ceramics or glass and then raised by 28% (the median by which the solid metals' calculated surface energies exceed their liquids' measured surface tensions), and were 0.76 J/m² too high on average, most of all on nitrides, SiC and diamond, and their differences were worse than predicting none (1.04 against 0.54 J/m²). The dipole is unchecked. Where two metals' barriers were calculated to differ by 0.65 eV or more, the measured difference was typically a third of that, so a ranking of metals is the calculation's, and may not hold in real contacts. The 25 electron barriers that were calculated at 0.6 eV or less, with 1.5 eV or more for holes, were 0.5 eV too low on average. About a fifth of the library was added after this comparison: most of its magnets, ordered alloys and semimetals, every crystal of over 24 atoms, and those with Pr, Nd or a noble gas. Eleven electron barriers with those metals, seven of them Cr's, were then 0.77 eV off, or 0.43 without Cr on BN, which was 2.2 eV too low. Three more were stopped unfinished.", "properties": {"electron barrier": {"bar": "missed, with an error in a change of substrate of 0.63 eV, against a bar of 0.40 and 1.31 for predicting no change", "least_change_taken_as_resolved": "0.65 eV"}, "hole barrier": {"bar": "missed, with an error in a change of substrate of 0.80 eV, against a bar of 0.40 and 1.71 for predicting no change", "least_change_taken_as_resolved": "0.8 eV"}}, "failed": {"a barrier's change between two metals on one substrate": "an error of 0.44 eV, against a bar of 0.40 and 0.38 for predicting no change", "work of separation": "an error in a change of 1.04 J/m², against a bar of 0.45 and 0.54 for predicting no change"}}, "known_limit": "Against measurements of liquid metals on crystals with a gap, this method's works of separation did worse than predicting no change. They are those of ideal, clean faces, and can be many times the measured ones, above all on diamond, SiC and nitrides. Our DFT code often warns that a k-mesh, which is shifted off Γ, lacks the crystal's symmetry. For 107 bulk crystals with that warning, the HSE06 gaps were within 0.1 eV of VASP's. Its effect on the slabs is untested.", "warnings": ["LiCoO₂ is taken to have no magnetic order, and so has no spin here, whether or not r²SCAN would give it a moment.", "Nothing tests how far the two crystals would react in time, or whether this interface could be grown. Other faces, endings or oxygen contents can give very different values."], "caution": "Some of these results are doubtful; see the notes after them.", "substrate": {"formula": "LiCoO2", "space_group": "R-3m", "lattice_lengths_A": [2.803, 2.803, 13.86], "face": "(0001)", "cells_in_the_ending": 2, "outer_planes_before_relaxing": "Li, O₂ at 1.3 Å, Co₂ at 2.3 Å", "on_the_relaxed_bare_face": "each element's outermost atom lies at a depth of 0.0 Å for Li, 0.9 Å for O and 1.9 Å for Co", "hse06_gap_eV": 4.25, "r2scan_rvv10_gap_without_spin_orbit_coupling_eV": 1.92, "spin_orbit_coupling_included": false, "bare_ionisation_energy_eV": 4.04, "bare_electron_affinity_eV": -0.21}, "film": {"formula": "La10Si8O3", "space_group": "P6/mmm", "lattice_lengths_A": [10.943, 10.943, 4.663], "face": "(10-10)", "cells_in_the_ending": 1, "outer_planes_before_relaxing": "La₂Si₂, Si at 1.2 Å, La at 2.0 Å, La₂O₂ at 2.7 Å", "on_the_relaxed_bare_face": "each element's outermost atom lies at a depth of 0.0 Å for La, 0.0 Å for Si and 2.4 Å for O", "note": "The lattice lengths are the unstrained crystal's, and the bare levels the strained film's.", "bare_work_function_eV": 2.95}, "fit": "1 cell of La₁₀Si₈O₃(10-10) on 8 of LiCoO₂(0001), with [0001] along [1-100], in 54.4 Å² and 170 atoms; the film is strained by +4.1% and +2.5% in the plane and −2.4% along its normal", "values": {"electron_barrier_eV": 0.72, "hole_barrier_eV": 3.53, "work_of_separation_J_per_m2": 1.33, "shortest_distance_across_A": 2.48, "interface_dipole_eV": 2.44}, "standard_errors": {}, "definitions": {"electron_barrier_eV": "The substrate's conduction edge less the Fermi level.", "hole_barrier_eV": "The Fermi level less the substrate's valence edge.", "work_of_separation_J_per_m2": "The energy to part the interface into two relaxed slabs, with the film still strained.", "shortest_distance_across_A": "The shortest distance between an atom of the substrate and one of the film.", "interface_dipole_eV": "How far joining raises the film's levels against the substrate's, from where a common vacuum level puts them."}, "search": ["the learned potential PET-MAD, with D3's dispersion, relaxed 30 placings of 3 pairs of endings, and has a work of separation of 1.63 J/m² for this one", "LiCoO₂(0001) is made neutral by a partly filled outer plane, and ends, before relaxing and in 2 cells of its face, in Li, O₂ at 1.3 Å, Co₂ at 2.3 Å", "La₁₀Si₈O₃ ends, before relaxing and in one cell of its face, in La₂Si₂, Si at 1.2 Å, La at 2.0 Å, La₂O₂ at 2.7 Å"], "other_endings": ["in the same DFT with La₁₀Si₈O₃ ending in La₂Si₂O, La₂Si₂ at 2.0 Å, which ranks 0.17 J/m² behind: electron barrier 0.81 eV, hole barrier 3.44 eV, dipole +2.56 eV and work of separation 1.17 J/m², with a bare work function of 3.16 eV for La₁₀Si₈O₃ and O–Li nearest across (its joined cell's furthest atom, of La, moved 2.45 Å; less sure, for a field in a slab, a rearranged joined cell and the start of a reaction or of mixing)", "in the same DFT with La₁₀Si₈O₃ ending in LaO, La at 0.8 Å, Si at 1.6 Å, La₂Si₂ at 2.7 Å (the cut goes through a plane of La₂O₂, and leaves it partly filled, with LaO), which ranks 0.41 J/m² behind: electron barrier 0.85 eV, hole barrier 3.40 eV, dipole +1.73 eV and work of separation 0.91 J/m², with a bare work function of 2.37 eV for La₁₀Si₈O₃ and O–Li nearest across (its joined cell's furthest atom, of La, moved 0.45 Å; less sure, for a field in a slab)"], "bonding": "shortest distance across 2.48 Å (La–O, the film's atom first); contacts within 1.17 times their covalent radii and 0.7 Å of both atoms' shortest: La–O 11.0 per nm² at 2.48–3.05 Å, Si–Li 9.2 per nm² at 2.53–2.59 Å, La–Li 7.3 per nm² at 2.92–2.95 Å", "structure": {"cell_A": [[-4.205, -2.428, 0.0], [5.606, -9.71, 0.0], [0.0, 0.0, 50.4]], "symbols": "Li O O Co Co O O Li Li O O Co Co O O Li Li O O Co Co O O Li Li O O Co Co O O Li Li O O Co Co O O Li Li O O Co Co O O Li Li O O Co Co O O Li Li O O Co Co O O Li Li O O Co Co O O Li Li O O Co Co O O Li Li O O Co Co O O Li Li O O Co Co O O Li Li O O Co Co O O Li Li O O Co Co O O Li Li O O Co Co O O Li Li O O Co Co O O Li La La Si Si O La La Si Si Si La La La O O La Si Si Si La La La La Si Si O La La Si Si Si La La La O O La Si Si Si La La", "substrate_atoms": 128, "positions_from_the_learned_potential_A": [[1.36, -8.93, 7.1], [0.01, -9.7, 8.04], [1.38, -7.29, 7.98], [2.81, -8.09, 9.0], [-0.01, -8.1, 9.05], [1.42, -8.89, 10.05], [2.79, -6.48, 10.03], [1.4, -7.28, 11.34], [0.0, -9.71, 11.34], [-0.0, -8.09, 12.65], [2.8, -8.09, 12.65], [2.8, -6.47, 13.67], [1.4, -8.9, 13.67], [1.4, -7.28, 14.69], [0.0, -9.71, 14.69], [2.8, -8.09, 15.98], [0.0, -8.09, 15.98], [1.4, -8.9, 17.27], [2.8, -6.47, 17.27], [0.0, -9.71, 18.29], [1.4, -7.28, 18.29], [2.8, -8.09, 19.31], [0.0, -8.09, 19.31], [2.79, -6.48, 20.58], [1.38, -8.91, 20.55], [1.35, -7.21, 21.92], [-0.01, -9.65, 21.83], [-0.0, -8.1, 22.91], [2.82, -8.09, 22.82], [2.82, -6.5, 23.99], [1.43, -8.94, 23.8], [1.59, -7.52, 24.86], [-0.04, -6.5, 7.1], [-1.39, -7.28, 8.04], [-0.02, -4.87, 7.98], [1.41, -5.66, 9.0], [-1.41, -5.67, 9.05], [0.01, -6.47, 10.05], [1.39, -4.06, 10.03], [0.0, -4.86, 11.34], [-1.4, -7.28, 11.34], [-1.4, -5.66, 12.65], [1.4, -5.66, 12.65], [1.4, -4.05, 13.67], [0.0, -6.47, 13.67], [0.0, -4.86, 14.69], [-1.4, -7.28, 14.69], [1.4, -5.66, 15.98], [-1.4, -5.66, 15.98], [-0.0, -6.47, 17.27], [1.4, -4.05, 17.27], [-1.4, -7.28, 18.29], [0.0, -4.86, 18.29], [1.4, -5.66, 19.31], [-1.4, -5.66, 19.31], [1.41, -4.04, 20.62], [0.01, -6.46, 20.61], [-0.03, -4.87, 22.05], [2.76, -4.82, 22.02], [-1.42, -5.68, 23.06], [1.39, -5.66, 23.01], [1.42, -4.04, 24.19], [0.01, -6.54, 24.15], [0.0, -4.85, 25.06], [-1.44, -4.07, 7.1], [-2.79, -4.85, 8.04], [-1.42, -2.44, 7.98], [0.01, -3.23, 9.0], [-2.81, -3.24, 9.05], [-1.39, -4.04, 10.05], [-0.02, -1.63, 10.03], [-1.4, -2.43, 11.34], [-2.8, -4.85, 11.34], [-2.8, -3.24, 12.65], [-0.0, -3.24, 12.65], [0.0, -1.62, 13.67], [-1.4, -4.05, 13.67], [-1.4, -2.43, 14.69], [-2.8, -4.86, 14.69], [0.0, -3.24, 15.98], [-2.8, -3.24, 15.98], [-1.4, -4.05, 17.27], [-0.0, -1.62, 17.27], [-2.8, -4.86, 18.29], [-1.4, -2.43, 18.29], [0.0, -3.24, 19.31], [-2.8, -3.24, 19.31], [-0.01, -1.62, 20.57], [-1.38, -4.04, 20.61], [-1.36, -2.51, 21.92], [1.41, -2.49, 22.02], [-2.81, -3.24, 22.91], [-0.0, -3.25, 23.02], [-0.01, -1.59, 23.99], [-1.46, -4.0, 24.15], [-1.51, -2.14, 24.85], [-2.85, -1.64, 7.1], [-4.19, -2.42, 8.04], [2.79, -9.72, 7.98], [-1.39, -0.81, 9.0], [1.39, -10.52, 9.05], [-2.79, -1.61, 10.05], [4.19, -8.91, 10.03], [2.81, -9.71, 11.34], [-4.2, -2.43, 11.34], [1.4, -10.52, 12.65], [4.2, -10.52, 12.65], [4.2, -8.9, 13.67], [2.8, -11.33, 13.67], [2.8, -9.71, 14.69], [1.4, -12.14, 14.69], [4.2, -10.52, 15.98], [1.4, -10.52, 15.98], [2.8, -11.33, 17.27], [4.2, -8.9, 17.27], [1.4, -12.14, 18.29], [2.8, -9.71, 18.29], [4.2, -10.52, 19.31], [1.4, -10.52, 19.31], [4.19, -8.9, 20.54], [2.79, -11.34, 20.55], [2.82, -9.7, 21.8], [-4.15, -2.47, 21.83], [1.39, -10.53, 22.81], [4.22, -10.51, 22.82], [4.2, -8.91, 23.76], [2.79, -11.29, 23.8], [2.86, -9.69, 24.82], [0.77, -10.97, 43.14], [0.09, -4.89, 43.28], [1.7, -7.7, 43.29], [-1.54, -2.1, 43.3], [-2.04, -6.12, 42.78], [-1.0, -7.89, 41.41], [-3.06, -4.33, 41.41], [3.48, -10.79, 41.3], [2.29, -8.73, 41.29], [0.07, -4.9, 40.17], [0.78, -10.97, 39.39], [-1.33, -2.47, 38.68], [1.48, -7.33, 38.68], [-3.43, -3.68, 38.67], [-0.63, -8.54, 38.68], [-2.03, -6.11, 37.94], [2.88, -9.75, 37.18], [-0.52, -3.86, 36.07], [0.67, -5.94, 36.07], [-0.28, -9.17, 36.01], [-3.78, -3.05, 36.01], [-2.03, -6.11, 34.06], [2.88, -9.75, 34.05], [-1.15, -2.75, 34.05], [1.3, -7.04, 34.06], [0.77, -10.96, 34.06], [-3.78, -3.05, 32.1], [-0.28, -9.17, 32.1], [0.67, -5.94, 32.04], [-0.52, -3.86, 32.04], [2.89, -9.78, 30.99], [-2.07, -6.03, 30.19], [1.39, -7.18, 29.33], [-1.28, -2.54, 29.33], [-0.59, -8.6, 29.75], [-3.32, -3.88, 29.81], [0.68, -10.83, 28.64], [0.06, -4.88, 27.6], [2.23, -8.67, 27.04], [3.44, -10.75, 27.05], [-3.06, -4.28, 26.09], [-1.07, -7.75, 26.08]], "relaxed_positions_A": [[1.36, -8.93, 7.1], [0.01, -9.7, 8.04], [1.38, -7.29, 7.98], [2.81, -8.09, 9.0], [-0.01, -8.1, 9.05], [1.42, -8.89, 10.05], [2.79, -6.48, 10.03], [1.4, -7.28, 11.34], [0.0, -9.71, 11.34], [0.0, -8.09, 12.65], [2.8, -8.09, 12.65], [2.8, -6.47, 13.67], [1.4, -8.9, 13.67], [1.4, -7.28, 14.69], [0.0, -9.71, 14.69], [2.8, -8.09, 15.98], [0.0, -8.09, 15.98], [1.4, -8.9, 17.27], [2.8, -6.47, 17.27], [0.0, -9.71, 18.29], [1.4, -7.28, 18.29], [2.8, -8.09, 19.31], [0.0, -8.09, 19.31], [2.79, -6.47, 20.59], [1.39, -8.9, 20.57], [1.36, -7.23, 21.9], [-0.01, -9.67, 21.82], [-0.0, -8.1, 22.91], [2.82, -8.09, 22.83], [2.82, -6.5, 23.97], [1.43, -8.94, 23.81], [1.57, -7.51, 24.88], [-0.04, -6.5, 7.1], [-1.39, -7.28, 8.04], [-0.02, -4.87, 7.98], [1.41, -5.66, 9.0], [-1.41, -5.67, 9.05], [0.01, -6.47, 10.05], [1.39, -4.06, 10.03], [0.0, -4.86, 11.34], [-1.4, -7.28, 11.34], [-1.4, -5.66, 12.65], [1.4, -5.66, 12.65], [1.4, -4.05, 13.67], [0.0, -6.47, 13.67], [0.0, -4.86, 14.69], [-1.4, -7.28, 14.69], [1.4, -5.66, 15.98], [-1.4, -5.66, 15.98], [0.0, -6.47, 17.27], [1.4, -4.05, 17.27], [-1.4, -7.28, 18.29], [0.0, -4.86, 18.29], [1.4, -5.66, 19.31], [-1.4, -5.66, 19.31], [1.41, -4.04, 20.64], [0.0, -6.46, 20.62], [-0.02, -4.87, 22.03], [2.77, -4.82, 21.98], [-1.42, -5.68, 23.05], [1.4, -5.66, 23.0], [1.41, -4.05, 24.12], [0.01, -6.55, 24.12], [-0.01, -4.85, 25.05], [-1.44, -4.07, 7.1], [-2.79, -4.85, 8.04], [-1.42, -2.44, 7.98], [0.01, -3.23, 9.0], [-2.81, -3.24, 9.05], [-1.39, -4.04, 10.05], [-0.02, -1.63, 10.03], [-1.4, -2.43, 11.34], [-2.8, -4.85, 11.34], [-2.8, -3.24, 12.65], [0.0, -3.24, 12.65], [0.0, -1.62, 13.67], [-1.4, -4.05, 13.67], [-1.4, -2.43, 14.69], [-2.8, -4.86, 14.69], [0.0, -3.24, 15.98], [-2.8, -3.24, 15.98], [-1.4, -4.05, 17.27], [0.0, -1.62, 17.27], [-2.8, -4.86, 18.29], [-1.4, -2.43, 18.29], [0.0, -3.24, 19.31], [-2.8, -3.24, 19.31], [-0.0, -1.63, 20.59], [-1.39, -4.05, 20.63], [-1.37, -2.49, 21.91], [1.41, -2.47, 21.99], [-2.81, -3.24, 22.92], [0.0, -3.24, 23.0], [-0.01, -1.59, 23.98], [-1.47, -4.0, 24.12], [-1.51, -2.16, 24.88], [-2.85, -1.64, 7.1], [-4.19, -2.42, 8.04], [2.79, -9.72, 7.98], [-1.39, -0.81, 9.0], [1.39, -10.52, 9.05], [-2.79, -1.61, 10.05], [4.19, -8.91, 10.03], [2.81, -9.71, 11.34], [-4.2, -2.43, 11.34], [1.4, -10.52, 12.65], [4.2, -10.52, 12.65], [4.2, -8.9, 13.67], [2.8, -11.33, 13.67], [2.8, -9.71, 14.69], [1.4, -12.14, 14.69], [4.2, -10.52, 15.98], [1.4, -10.52, 15.98], [2.8, -11.33, 17.27], [4.2, -8.9, 17.27], [1.4, -12.14, 18.29], [2.8, -9.71, 18.29], [4.2, -10.52, 19.31], [1.4, -10.52, 19.31], [4.2, -8.9, 20.55], [2.8, -11.34, 20.57], [2.82, -9.7, 21.8], [-4.17, -2.46, 21.82], [1.39, -10.53, 22.82], [4.21, -10.51, 22.83], [4.2, -8.91, 23.77], [2.79, -11.29, 23.81], [2.83, -9.7, 24.87], [0.78, -10.97, 43.22], [0.09, -4.89, 43.36], [1.7, -7.7, 43.36], [-1.53, -2.1, 43.38], [-2.03, -6.12, 42.86], [-0.99, -7.89, 41.49], [-3.05, -4.33, 41.49], [3.48, -10.79, 41.38], [2.29, -8.73, 41.37], [0.08, -4.9, 40.25], [0.78, -10.97, 39.47], [-1.32, -2.47, 38.75], [1.48, -7.33, 38.76], [-3.43, -3.68, 38.75], [-0.62, -8.54, 38.75], [-2.02, -6.11, 38.01], [2.89, -9.75, 37.25], [-0.51, -3.86, 36.14], [0.68, -5.94, 36.15], [-0.27, -9.17, 36.09], [-3.78, -3.05, 36.09], [-2.02, -6.11, 34.13], [2.89, -9.75, 34.13], [-1.14, -2.75, 34.13], [1.31, -7.04, 34.13], [0.78, -10.96, 34.13], [-3.78, -3.05, 32.17], [-0.27, -9.17, 32.17], [0.68, -5.94, 32.12], [-0.51, -3.86, 32.12], [2.9, -9.78, 31.06], [-2.06, -6.03, 30.28], [1.38, -7.15, 29.39], [-1.26, -2.56, 29.39], [-0.57, -8.62, 29.82], [-3.31, -3.86, 29.84], [0.71, -10.83, 28.74], [0.06, -4.86, 27.59], [2.24, -8.64, 27.1], [3.45, -10.73, 27.12], [-3.09, -4.24, 26.18], [-1.06, -7.78, 26.14]], "largest_force_eV_per_A": 0.032}, "notes_on_the_results": {"warnings": ["The slab of LiCoO₂ carries a field, by which its levels are put 0.24 eV lower at the interface than in its middle. The values are less sure for that.", "LiCoO₂'s bare levels, and so the dipole, are those of its partly filled plane, and may be far from a real surface's. So may the line-up, where the crystals hardly bond.", "The crystals have begun to react or mix, and the values include that. These atoms have lost at least half of their shortest bonds to their own crystal, and are bonded to the other: 2 La of La₁₀Si₈O₃ (from O to O)."]}, "run_times": ["structure search with the learned potential PET-MAD and D3 (170 atoms): 318 s on 16 vCPUs (AMD EPYC).", "r²SCAN+rVV10 potentials and edges of a bulk crystal in our DFT code (4 atoms): 6 s on 16 vCPUs (AMD EPYC).", "HSE06 band edges of a bulk crystal in our DFT code (4 atoms): 6 s on 16 vCPUs (AMD EPYC).", "r²SCAN+rVV10 relaxation of a slab in our DFT code, 3 runs (42 to 170 atoms): 236 to 7,862 s each on 16 vCPUs (AMD EPYC, Intel Xeon).", "r²SCAN+rVV10 single point of a slab in our DFT code, 3 runs (170 atoms): 1,087 to 1,427 s each on 60 vCPUs (AMD EPYC, Intel Xeon).", "r²SCAN+rVV10 relaxation of a slab in our DFT code, 3 runs (42 to 128 atoms): 98 to 124 s each on 16 vCPUs (AMD EPYC, Intel Xeon).", "r²SCAN+rVV10 single point of a slab in our DFT code, 3 runs (42 to 128 atoms): 50 to 190 s each on 16 vCPUs (AMD EPYC).", "r²SCAN+rVV10 relaxation of a slab in our DFT code (170 atoms): 1,732 s on 16 vCPUs (AMD EPYC).", "r²SCAN+rVV10 single point of a slab in our DFT code (42 atoms): 194 s on 16 vCPUs (AMD EPYC)."]}